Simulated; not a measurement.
{"series": "Adsorption of the methylaluminium chlorides on hydroxylated hexagonal La₂O₃(0001), with 10.0 OH per nm²", "what_changes": "the number of Cl", "about": "These values are gathered from the members' own records, and the series may have further members that aren't given here. A pair of members is compared in the methods that have both. The methods disagree on it if two put it in opposite orders, each by more than any stated margin, and it's otherwise too close to tell if one is within that margin. Signs are counted likewise. A percentage is null where the mean size is within the margin. Agreement between methods doesn't show that they're right.", "quantities": [{"quantity": "adsorption energy, in eV", "methods_and_checks": ["Plane-wave PAW DFT, with one adsorbate in a periodic slab's cell. A learned potential proposed the poses, r²SCAN+rVV10 relaxed the best, and the other functionals took its lowest structure, which they relaxed again on metals and left as it was elsewhere, so another form may be lower in them. Each value is for the lowest structure found in which the adsorbate stays whole, counted from the clean slab and the free adsorbate, and is negative for binding. A member that reacted in every start, or in effect in its lowest structure, is missing. Reactions weren't searched for and no barrier was calculated, so a member with no remark on a lower product may be only metastable too. Members can also differ in their cell, as each one's coverage shows, and unlike surfaces in their slab's thickness and in how fully they're ended."], "members": [{"member": "AlMe3", "note": "0.8 per nm²; Al bonded to the surface's O at 1.80 Å, with 3 La–O bonds of the slab opened; counted from a metastable form of the clean slab; counted from the monomer, though its vapour can be largely dimers; its class is unchecked against measurements", "r²SCAN+rVV10": -2.33, "rev-vdW-DF2": -1.9, "RPBE-D3": -1.8, "HSE06-D3": -2.41, "ωB97M-V": -2.38}, {"member": "AlMe2Cl", "note": "0.8 per nm²; Al bonded to the surface's O at 1.80 Å, hydrogen-bonded; counted from a metastable form of the clean slab; counted from the monomer, though its vapour can be largely dimers; its class is unchecked against measurements", "r²SCAN+rVV10": -2.82, "rev-vdW-DF2": -2.51, "RPBE-D3": -2.5, "HSE06-D3": -3.02, "ωB97M-V": -2.8}, {"member": "AlCl3", "note": "0.8 per nm²; Cl bonded to the surface's La at 3.01 Å, hydrogen-bonded, with 2 Al–Cl bonds much stretched, with 2 La–O bonds of the slab opened; counted from a metastable form of the clean slab; counted from the monomer, though its vapour can be largely dimers; its class is unchecked against measurements; its own record has a doubt", "r²SCAN+rVV10": -4.06, "rev-vdW-DF2": -3.6, "RPBE-D3": -3.34, "HSE06-D3": -4.31, "ωB97M-V": -4.16}], "agreement": {"margin": 0.05, "all methods": {"on_each_member's_sign": {"agree": 3, "disagree": 0}, "on_each_pair's_order": {"agree": 3, "disagree": 0}}, "rev-vdW-DF2 against r²SCAN+rVV10": {"on_each_member's_sign": {"agree": 3, "disagree": 0}, "on_each_pair's_order": {"agree": 3, "disagree": 0}, "mean_difference": 0.4, "mean_absolute_difference_as_percent_of_the_mean_size": 13.0, "mean_absolute_difference_in_changes_between_members_as_percent_of_their_mean_size": 8.7}, "RPBE-D3 against r²SCAN+rVV10": {"on_each_member's_sign": {"agree": 3, "disagree": 0}, "on_each_pair's_order": {"agree": 3, "disagree": 0}, "mean_difference": 0.523, "mean_absolute_difference_as_percent_of_the_mean_size": 17.0, "mean_absolute_difference_in_changes_between_members_as_percent_of_their_mean_size": 23.1}, "HSE06-D3 against r²SCAN+rVV10": {"on_each_member's_sign": {"agree": 3, "disagree": 0}, "on_each_pair's_order": {"agree": 3, "disagree": 0}, "mean_difference": -0.177, "mean_absolute_difference_as_percent_of_the_mean_size": 5.8, "mean_absolute_difference_in_changes_between_members_as_percent_of_their_mean_size": 9.8}, "ωB97M-V against r²SCAN+rVV10": {"on_each_member's_sign": {"agree": 3, "disagree": 0}, "on_each_pair's_order": {"agree": 3, "disagree": 0}, "mean_difference": -0.0433, "mean_absolute_difference_as_percent_of_the_mean_size": 1.8, "mean_absolute_difference_in_changes_between_members_as_percent_of_their_mean_size": 6.9}}}]}